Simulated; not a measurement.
{"film": "amorphous In–Ga–Zn oxide (In:Ga:Zn = 3:2:1)", "defect": "one H in an oxygen vacancy", "series": "Single H atoms in oxygen vacancies in amorphous In–Ga–Zn oxide (In:Ga:Zn = 3:2:1), from site to site", "method": "Plane-wave PAW DFT in our DFT code, at the one k-point (¼, ¼, ¼) and at the film's own fixed lattice. r²SCAN found the structures, with the middle of a smooth cutoff at 330 eV in the searches and then at 540 eV. HSE06, DD-PBE0 and HISS are single points at those structures, at 510 eV. DD-PBE0 has 1/ε∞ = 0.267 of exact exchange, by the film's calculated ε∞, and HISS is a double range-separated hybrid. An even number of electrons was relaxed without spin, and then tested for a lower magnetic state in r²SCAN, but in the hybrids only at saddles with a narrow gap. \"HSE06, relaxed\" is no single point, but has each structure converged again in HSE06. At each charge DFT relaxed starting structures about the site, and for a full shell that stayed there a learned potential proposed more. The lowest form at the site was taken, which needn't be the lowest in the cell. Where hops were searched, it then settled, step by step, into any lower minimum that it reaches with its electrons kept, either over less than 0.2 eV or, if that minimum is no hop away, by a way no higher than its lowest hop. Values are for the settled form unless they say otherwise. Only forms with the H on metal were searched, and a hydroxyl beside trapped electrons may lie lower. Further electrons count as the defect's if a metal within 4.2 Å of the H has a good share of them, so their trap may be a new bond beside it. Some starts at −1 moved metals or an O by 1 to 3 Å to make room for one, and how fast such a form arises is unknown. The learned potential followed up only the first round of those starts, and only where that gave a new or lower form. A hop moves an O or H by over 1.5 Å to another site, or changes what an H is bonded to. It keeps any trapped electrons at every minimum and saddle on its way, and in r²SCAN has a barrier back of at least 0.15 eV. Its barrier is r²SCAN's highest saddle over the start, with no zero-point energy or correction for images. Where it has several, those within 0.1 eV of that one were tested too, and some lower ones, as where its prefactor is large. Its rate adds the waiting time over any of them that lengthens the wait by a quarter or more in some method. An untested one may still be the slowest. A rate is along that one way, and counts no time in any minimum but the start. A hop's end may fall further. A single hop may be undone, so these aren't the activation energies of diffusion. Climbing-image nudged elastic bands (NEBs) ran towards the likeliest neighbouring minima. A saddle was sought at each hump, and any that converged was relaxed down both sides, until saddles, or NEBs with no hump, joined the two ends, or a few rounds had run. The lowest hops found are given, with each sort of end in turn. Rates are from harmonic transition-state theory with quantum modes and no thermal expansion, times Skodje and Truhlar's tunnelling factor for a parabolic barrier. A prefactor is one saddle's rate divided by exp(−barrier/kT), so it includes the zero-point energy, which the barrier leaves out. Every method's rate has r²SCAN's prefactor, in which any other mode within 15 cm⁻¹ of zero counts as 15. The modes are the whole cell's, at the lower cutoff. Structures and charges are r²SCAN's. In, Ga and Zn count as bonded to O within 2.65, 2.35 and 2.5 Å, and to H within 2.45, 2.2 and 2.25. A bond to O is broken or made if it passes that by 0.15 Å on both sides. Coordinates are in Å from the O, the vacant site, the H or the middle of two H.", "film's_making": "The film is modelled by 8 cubic, periodic and stoichiometric cells of 174 atoms, with no surface and no hydrogen of their own. A learned potential cooled each from a melt, at 10 K/ps from 1,900 to 700 K, at no pressure. r²SCAN relaxed the cells to zero pressure, though a cube keeps a shear stress of about 1 GPa, and aged them: it put a vacancy (neutral, and +2) or a proton at each O, or a hydride beside each metal atom, relaxed, undid that and relaxed again, and kept any form that was over 0.04 eV lower with no O–O or metal–metal bond. A wider search can still find lower ones. A sputtered or ALD film isn't made so, and its structure may differ.", "known_errors": "At 34 sites r²SCAN's search was repeated with twice the effort and another seed. Of their 50 lowest barriers, 37 stayed within 0.05 eV. The rest moved by a median of 24%, and three several-fold, mostly as the defect began in another form. At the full cutoff and with opposite finite differences, 12 hops' r²SCAN prefactors moved by 0.08 of a decade (root mean square; 20%), but the harmonic approximation itself wasn't tested. Converged again in cells eight times as large, in r²SCAN at the lower cutoff, 61 barriers moved by 0.10 eV (root mean square; 12% of their mean), and most where the defect rearranges the film widely. Nine more had saddles whose filled level lay over r²SCAN's conduction edge or within 0.3 eV of it, and at least four of those ionised. Even with their electrons kept at the defect, the nine fell by 25% on average (17% in HSE06 at those structures), and two by over 75%. At the same structures, 31 r²SCAN barriers differed in VASP by 0.05 eV (root mean square; 6%). Against the RPA at the same structures, 36 barriers of defects with H were on average 12% lower in r²SCAN, and 7 to 8% in HSE06 and DD-PBE0, while HISS's scattered by 12%. For 24 of bare vacancies, the root mean square difference was 5% in HSE06 and DD-PBE0, 10% in r²SCAN and 14% in HISS.", "lab_check": "We found no measured barrier or rate that is known to be this defect's, so these values are unchecked. Models of films' anneals and transistors' drift that were built on like calculations have missed their tests against measurements.", "cell": {"atoms": "In36 Ga24 Zn12 O102", "side_Å": 13.07, "film's_density_g/cm³": 6.15}, "site": "cell 7, site 111 (In2Ga), an O that was chosen at random, apart from its cell's others", "charges": [{"charge": "+1", "start": {"vacant_O_site_in_the_perfect_film": {"its_metals_(and_how_many_O_each_has)": "Ga at 1.85 Å (5 O), In at 2.08 Å (6 O), In at 2.15 Å (6 O)", "Bader_charge_e": -1.28, "electron's_potential_energy_over_the_mean_at_O_eV": 0.72}, "hydrogen_is": "H on metal", "hydrogen": [{"nearest_O_Å": 2.438, "its_metals": "Ga at 1.75 Å (4 O), In at 2.16 Å (5 O), In at 2.36 Å (5 O)", "Bader_charge_e": -0.48}]}, "search": "36 relaxations at neighbouring places, 13 NEBs and 17 saddles", "ionising": "It can give electrons to the conduction band, as it becomes a hydroxyl. In r²SCAN the lowest such way found has its top 0.91 eV over the start. That is only an upper bound, and has no rate, since the band lies well over its true edge at this k-point. That way is lower than any hop that was found at this charge, so in r²SCAN it would probably ionise first.", "hops": [{"hop": "from H on metal to a hydroxyl", "saddles_on_the_way": 1, "H_moves_Å": [2.24], "film's_change": {"furthest_move": "O by 0.51 Å", "move_over_0.5_Å": "1 O", "bonds_broken": "1 In–O"}, "saddle": {"its_unstable_mode_moves_most": "H", "hydrogen": [{"nearest_O_Å": 1.37, "next_O_Å": 2.79, "between_those_O_Å": 3.05, "nearest_O's_metals": "Ga at 1.95 Å (5 O), In at 2.07 Å (5 O), In at 2.16 Å (6 O)", "its_metals": "In at 1.82 Å (4 O)", "Bader_charge_e": 0.06}], "atoms_within_3.5_Å_of_the_moving_H_xyz": "H 0.00 0.00 0.00; O 1.06 -0.86 0.15; In -1.17 0.37 -1.34; Ga 0.13 -2.57 -0.02; In 1.23 -0.66 2.30; In 2.32 -0.24 -1.36; O 1.02 1.42 2.18; O 0.47 0.17 -2.83; O -1.01 -2.24 -1.55; O -0.96 -0.43 2.84; In -1.07 1.69 2.71; O -1.62 2.50 -1.73; O 0.76 -2.89 1.76", "imaginary_wavenumber_cm⁻¹": 1078}, "end": {"hydrogen_is": "a hydroxyl", "hydrogen": [{"nearest_O_Å": 1.009, "next_O_Å": 2.56, "between_those_O_Å": 2.94, "nearest_O's_metals": "Ga at 2.04 Å (5 O), In at 2.12 Å (5 O), In at 2.24 Å (6 O)", "Bader_charge_e": 0.48}], "trapped_electrons": {"of_the_highest_filled_level": "In with 3 O has 24% (and gains 0.85 e)"}}, "end_over_the_start_eV": {"r²SCAN": 0.83, "HSE06": 0.72, "DD-PBE0": 0.75, "HISS": 0.84, "HSE06, relaxed": 0.7}, "barrier_eV": {"r²SCAN": 1.14, "HSE06": 1.06, "DD-PBE0": 1.07, "HISS": 1.11, "HSE06, relaxed": 1.05}, "barrier's_range_across_methods": {"eV": 0.08, "percent_of_their_mean": 8}, "zero-point_change_eV": -0.01, "rates": {"100 °C": {"prefactor_THz": 26.0, "log10_of_the_rate_per_second": {"r²SCAN": -1.9, "HSE06": -1.0, "DD-PBE0": -1.1, "HISS": -1.6, "HSE06, relaxed": -0.8}, "range_in_decades": 1.1, "H's_rate_over_D's": 2.4}, "250 °C": {"prefactor_THz": 17.0, "log10_of_the_rate_per_second": {"r²SCAN": 2.3, "HSE06": 3.0, "DD-PBE0": 2.9, "HISS": 2.5, "HSE06, relaxed": 3.1}, "range_in_decades": 0.8, "H's_rate_over_D's": 1.8}, "400 °C": {"prefactor_THz": 14.0, "log10_of_the_rate_per_second": {"r²SCAN": 4.6, "HSE06": 5.2, "DD-PBE0": 5.1, "HISS": 4.8, "HSE06, relaxed": 5.3}, "range_in_decades": 0.6, "H's_rate_over_D's": 1.6}}}, {"hop": "H moves among the metals", "saddles_on_the_way": 1, "H_moves_Å": [4.78], "film's_change": {"furthest_move": "O by 0.56 Å", "move_over_0.5_Å": "1 O", "bonds_broken": "1 In–O", "bonds_made": "1 In–O"}, "saddle": {"its_unstable_mode_moves_most": "H", "hydrogen": [{"nearest_O_Å": 2.539, "its_metals": "Zn at 1.74 Å (4 O)", "Bader_charge_e": -0.42}], "atoms_within_3.5_Å_of_the_moving_H_xyz": "H 0.00 0.00 0.00; Zn -1.66 0.02 -0.51; Ga 2.14 1.08 -0.11; O -0.93 0.84 -2.21; O 0.82 2.37 0.44; O -2.03 0.57 1.46; O -0.07 -2.46 0.99; O 2.14 -0.07 -1.63; Zn -0.14 2.42 -1.35; In -0.60 1.93 2.01; O 0.37 0.01 2.88; Ga -0.69 -2.78 -0.71; In -1.27 -1.32 2.41; O -2.26 -1.82 -0.87; O 0.48 -2.25 -2.00; In 0.34 -0.56 -3.29", "imaginary_wavenumber_cm⁻¹": 90}, "end": {"hydrogen_is": "H on metal", "hydrogen": [{"nearest_O_Å": 2.319, "its_metals": "Zn at 1.75 Å (4 O), Zn at 1.93 Å (4 O), In at 2.22 Å (5 O)", "Bader_charge_e": -0.46}]}, "end_over_the_start_eV": {"r²SCAN": 1.34, "HSE06": 1.38, "DD-PBE0": 1.39, "HISS": 1.51, "HSE06, relaxed": 1.35}, "barrier_eV": {"r²SCAN": 1.69, "HSE06": 1.81, "DD-PBE0": 1.83, "HISS": 2.0, "HSE06, relaxed": 1.8}, "barrier's_range_across_methods": {"eV": 0.31, "percent_of_their_mean": 17}, "zero-point_change_eV": -0.05, "rates": {"100 °C": {"prefactor_THz": 170.0, "log10_of_the_rate_per_second": {"r²SCAN": -8.6, "HSE06": -10.2, "DD-PBE0": -10.5, "HISS": -12.7, "HSE06, relaxed": -10.1}, "range_in_decades": 4.1, "H's_rate_over_D's": 1.2}, "250 °C": {"prefactor_THz": 140.0, "log10_of_the_rate_per_second": {"r²SCAN": -2.1, "HSE06": -3.3, "DD-PBE0": -3.5, "HISS": -5.1, "HSE06, relaxed": -3.2}, "range_in_decades": 3.0, "H's_rate_over_D's": 1.1}, "400 °C": {"prefactor_THz": 120.0, "log10_of_the_rate_per_second": {"r²SCAN": 1.4, "HSE06": 0.5, "DD-PBE0": 0.4, "HISS": -0.8, "HSE06, relaxed": 0.6}, "range_in_decades": 2.3, "H's_rate_over_D's": 1.1}}}, {"hop": "from H on metal to a hydroxyl", "saddles_on_the_way": 1, "H_moves_Å": [2.97], "film's_change": {"furthest_move": "O by 0.54 Å", "move_over_0.5_Å": "1 O", "bonds_broken": "1 Ga–O", "bonds_made": "1 In–O"}, "saddle": {"its_unstable_mode_moves_most": "H", "hydrogen": [{"nearest_O_Å": 1.368, "next_O_Å": 2.43, "between_those_O_Å": 2.49, "nearest_O's_metals": "Ga at 2.03 Å (5 O), In at 2.11 Å (5 O), In at 2.22 Å (5 O)", "its_metals": "Ga at 1.63 Å (3 O), In at 2.16 Å (5 O)", "Bader_charge_e": -0.02}], "atoms_within_3.5_Å_of_the_moving_H_xyz": "H 0.00 0.00 0.00; O 0.38 0.86 0.99; Ga -0.83 0.40 -1.35; In -0.54 -0.97 1.85; O 1.58 -1.29 1.31; Ga 2.36 0.42 0.96; O 0.38 1.65 -2.01; O -2.19 1.60 -0.70; In -0.52 2.77 1.04; O -2.61 -0.40 1.83; O -1.01 -0.44 -3.05; O 2.60 2.30 0.27", "imaginary_wavenumber_cm⁻¹": 1336}, "end": {"hydrogen_is": "a hydroxyl", "hydrogen": [{"nearest_O_Å": 1.018, "next_O_Å": 1.52, "between_those_O_Å": 2.49, "nearest_O's_metals": "Ga at 2.04 Å (5 O), In at 2.14 Å (6 O), In at 2.60 Å (5 O)", "Bader_charge_e": 0.62}], "trapped_electrons": {"of_the_highest_filled_level": "Ga with 3 O has 24% (and gains 0.74 e), In with 5 O has 12% (and gains 0.36 e)", "closest_of_those_metals": "Ga–In at 2.77 Å, against 3.07 in the perfect film"}}, "end_over_the_start_eV": {"r²SCAN": 0.68, "HSE06": 0.66, "DD-PBE0": 0.69, "HISS": 0.84, "HSE06, relaxed": 0.64}, "barrier_eV": {"r²SCAN": 1.91, "HSE06": 2.07, "DD-PBE0": 2.11, "HISS": 2.31, "HSE06, relaxed": 2.07}, "barrier's_range_across_methods": {"eV": 0.4, "percent_of_their_mean": 19}, "zero-point_change_eV": -0.05, "rates": {"100 °C": {"prefactor_THz": 920.0, "log10_of_the_rate_per_second": {"r²SCAN": -10.8, "HSE06": -13.0, "DD-PBE0": -13.5, "HISS": -16.2, "HSE06, relaxed": -13.0}, "range_in_decades": 5.4, "H's_rate_over_D's": 3.3}, "250 °C": {"prefactor_THz": 340.0, "log10_of_the_rate_per_second": {"r²SCAN": -3.8, "HSE06": -5.4, "DD-PBE0": -5.8, "HISS": -7.7, "HSE06, relaxed": -5.4}, "range_in_decades": 3.9, "H's_rate_over_D's": 1.9}, "400 °C": {"prefactor_THz": 260.0, "log10_of_the_rate_per_second": {"r²SCAN": 0.1, "HSE06": -1.1, "DD-PBE0": -1.4, "HISS": -2.9, "HSE06, relaxed": -1.1}, "range_in_decades": 3.0, "H's_rate_over_D's": 1.6}}}]}], "note_on_the_runs": "A run of rough relaxations has up to four, with the time of all and the steps of the longest.", "run_times": ["rough r²SCAN relaxations of a search, in our DFT code, 9 runs (174 atoms): 541 to 2,100 s each on 4 vCPUs (AMD EPYC, Intel Xeon).", "rough r²SCAN bands, with their saddles and descents, in our DFT code, 13 runs (174 atoms): 238 to 6,065 s each on 4 vCPUs (AMD EPYC, Intel Xeon).", "r²SCAN saddle search and single point, in our DFT code, 4 runs (174 atoms): 249 to 304 s each on 8 vCPUs (AMD EPYC).", "single points in HSE06, DD-PBE0, HISS, with the search for lower states, in our DFT code, 6 runs (174 atoms): 44 to 107 s each on one H100.", "HSE06 saddle search and single point, in our DFT code, 3 runs (174 atoms): 35 to 46 s each on one H100.", "r²SCAN relaxation and single point, in our DFT code, 3 runs (174 atoms): 208 to 246 s each on 8 vCPUs (AMD EPYC).", "HSE06 relaxation and single point, in our DFT code, 3 runs (174 atoms): 31 to 32 s each on one H100.", "the whole cell's rough r²SCAN force constants, by finite differences, in our DFT code, 4 runs (174 atoms): 208 to 260 s each on one H100."]}